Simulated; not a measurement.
{"formula": "Y6Rh2Ge", "space_group": "Immm", "property": "orbital make-up of the electronic states", "method": {"name": "r²SCAN, with Löwdin's projections of the states", "program": "our DFT code", "known_error": "In our tests on 61 crystals, our DFT code and VASP agreed within 0.05 eV on a centre and 1 point on a share nine times in ten, but another choice of orbitals often changes a share by 10 to 60% of itself, and typically moves a centre by 0.1 eV, or by 0.3 for an early metal's d and 0.7 for a metal's p."}, "notes": ["Our DFT code projects the states on free atoms' orbitals, made orthogonal by Löwdin's method, and our own script averages over energy, so counts and shares are approximate.", "A shell's centre is the mean energy of the middle 80% of its filled states, over all its element's atoms, and its marks are the means around their 10% and 90% points. Its count includes its share of the bonds, so a formally empty shell has one too.", "Energies are from the Fermi level, and states are counted down to −12 eV, or −17 for Y 4d, Ge 4s and Ge 4p. A shell may have gaps between its marks, so its centre is a mean and needn't be a level. Weight in a distant band can pull a mark far out, and the centre too.", "Densities of states are of both spins, and are converged to about 5%, except beside narrow peaks and in dips. Those at the Fermi level are averaged over about 0.1 eV, so beside a steep edge they take in its tail.", "The rest of the states lies in shells that aren't named, such as most elements' outer s, or in no orbital, as between the atoms. Most metals' empty p shells aren't projected on, so their neighbours' counts and shares take in part of that weight.", "The d shell of Y is wide enough to take in part of the neighbours' states, so its weight in the filled states and at the Fermi level can be too high."], "structure": {"cell": {"a": 9.383, "b": 9.649, "c": 10.11}, "sites": [["Y", "8l", 0, 0.3044, 0.2375], ["Y", "8m", 0.1905, 0, 0.169], ["Y", "8n", 0.2801, 0.3234, 0], ["Rh", "4g", 0, 0.1651, 0], ["Rh", "4i", 0, 0, 0.37], ["Ge", "2b", 0, 0.5, 0.5], ["Ge", "2d", 0.5, 0, 0.5]], "relaxed_in": "r²SCAN", "starting_structure": "a guess, made by putting other elements into a known structure and scaling its cell"}, "values": {"filled_shells": {"Y 4d": {"electrons_per_atom": 2.0, "centre_eV": -1.81, "lower_mark_eV": -3.6, "upper_mark_eV": -0.3}, "Rh 4d": {"electrons_per_atom": 8.4, "centre_eV": -2.78, "lower_mark_eV": -3.6, "upper_mark_eV": -1.6}, "Ge 4s": {"electrons_per_atom": 1.4, "centre_eV": -8.55, "lower_mark_eV": -8.9, "upper_mark_eV": -6.4}, "Ge 4p": {"electrons_per_atom": 3.2, "centre_eV": -2.42, "lower_mark_eV": -3.8, "upper_mark_eV": -1.1}}, "states_at_the_fermi_level_per_eV_per_atom": 0.58, "mean_states_per_eV_per_atom_in_ranges_from_the_fermi_level": {"−1.5 to 0 eV": 0.64, "−0.3 to 0 eV": 0.61, "0 to 0.3 eV": 0.73, "0 to 1.5 eV": 1.13}, "shares_at_the_fermi_level_percent": {"Y 4d": 72, "Rh 4d": 8, "Ge 4p": 2, "Ge 4s": 1, "the rest": 18}, "states_at_the_fermi_level_per_eV_per_atom_of_its_element": {"Y 4d": 0.63, "Rh 4d": 0.2, "Ge 4s": 0.031, "Ge 4p": 0.13}}, "ground_state": {"method": "r²SCAN", "program": "our DFT code", "energy_above_hull_meV_per_atom": 79, "magnetic_order": "none"}, "notes_on_the_results": {"notes": ["Within 1.5 eV of the Fermi level the density of states, per eV and atom and averaged over about 0.1 eV, is highest (1.73) at +1.10 eV. Within 1.5 eV of the Fermi level it is lowest (0.49) at −0.60 eV."]}, "run_times": {"this_property": ["Our DFT code, r²SCAN single point with density of states (18 atoms, 6×6×6 k-mesh, 10×10×10 k-mesh for the density of states): 52 s on 16 vCPUs (AMD EPYC)."]}}